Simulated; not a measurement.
{"series": "Adsorption of SiMe3(NHSiMe3) on metals with adsorbed O", "what_changes": "the metal, with its usual cover of O", "about": "These values are gathered from the members' own records, and the series may have further members that aren't given here. A pair of members is compared in the methods that have both. The methods disagree on it if two put it in opposite orders, each by more than any stated margin, and it's otherwise too close to tell if one is within that margin. Signs are counted likewise. A percentage is null where the mean size is within the margin. Agreement between methods doesn't show that they're right.", "quantities": [{"quantity": "adsorption energy, in eV", "methods_and_checks": ["Plane-wave PAW DFT, with one adsorbate in a periodic slab's cell. A learned potential proposed the poses, r²SCAN+rVV10 relaxed the best, and the other functionals took its lowest structure, which they relaxed again on metals and left as it was elsewhere, so another form may be lower in them. Each value is for the lowest structure found in which the adsorbate stays whole, counted from the clean slab and the free adsorbate, and is negative for binding. A member that reacted in every start, or in effect in its lowest structure, is missing. Reactions weren't searched for and no barrier was calculated, so a member with no remark on a lower product may be only metastable too. Members can also differ in their cell, as each one's coverage shows, and unlike surfaces in their slab's thickness and in how fully they're ended."], "members": [{"member": "Mo(110), with half a layer of O in threefold hollows (2×1)", "note": "0.9 per nm²; H partly bonded to the surface's Mo at 2.55 Å; its class is unchecked against measurements", "r²SCAN+rVV10": -0.93, "rev-vdW-DF2": -0.77, "vdW-DF2": -0.73}, {"member": "Ru(0001), with a quarter layer of O in hcp hollows (2×2)", "note": "1.0 per nm²; H bonded to the surface's Ru at 2.03 Å; its class is unchecked against measurements", "r²SCAN+rVV10": -1.4, "rev-vdW-DF2": -1.11, "vdW-DF2": -0.84}, {"member": "W(110), with half a layer of O in threefold hollows (2×1)", "note": "0.9 per nm²; H partly bonded to the surface's W at 2.59 Å; its class is unchecked against measurements", "r²SCAN+rVV10": -0.86, "rev-vdW-DF2": -0.71, "vdW-DF2": -0.69}, {"member": "Ir(111), with a quarter layer of O in fcc hollows (2×2)", "note": "1.0 per nm²; H bonded to the surface's Ir at 1.96 Å, hydrogen-bonded; its class is unchecked against measurements", "r²SCAN+rVV10": -1.27, "rev-vdW-DF2": -1.0, "vdW-DF2": -0.83}], "agreement": {"margin": 0.05, "all methods": {"on_each_member's_sign": {"agree": 4, "disagree": 0}, "on_each_pair's_order": {"agree": 4, "disagree": 0, "too_close_to_tell": 2}}, "rev-vdW-DF2 against r²SCAN+rVV10": {"on_each_member's_sign": {"agree": 4, "disagree": 0}, "on_each_pair's_order": {"agree": 6, "disagree": 0}, "mean_difference": 0.217, "mean_absolute_difference_as_percent_of_the_mean_size": 19.5, "mean_absolute_difference_in_changes_between_members_as_percent_of_their_mean_size": 27.0}, "vdW-DF2 against r²SCAN+rVV10": {"on_each_member's_sign": {"agree": 4, "disagree": 0}, "on_each_pair's_order": {"agree": 4, "disagree": 0, "too_close_to_tell": 2}, "mean_difference": 0.343, "mean_absolute_difference_as_percent_of_the_mean_size": 30.7, "mean_absolute_difference_in_changes_between_members_as_percent_of_their_mean_size": 71.9}}}]}